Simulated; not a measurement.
{"reaction": "Al(CH3CH(CH3)O)(CH3)2 + HCOOH → Al(HCOO)(CH3)2 + CH3CH(CH3)OH", "what": "Protolysis in the gas: the HCOO of HCOOH takes the place of CH3CH(CH3)O on Al, and that leaves with its H.", "abbreviations": {"CH3CH(CH3)O": "isopropoxide", "HCOO": "formate"}, "about": "One reaction of two uncharged molecules in the gas. The first is a precursor for atomic layer or chemical vapour deposition, a fragment of one or the product of its earlier exchanges, and the other a co-reactant, etchant, by-product or radical that it may meet. Such reactions run where doses overlap, and are only analogues of those on a surface. The reaction was listed by rule, so the same pair may react faster in another way, and its molecules may never have been made. Each is taken as a monomer, though some, such as BH3 and many of Al's, dimerise. Formulas show which atoms are joined, and no multiple bonds.", "method": {"program": "PySCF 2.15.1, in Gaussian basis sets with density fitting. Elements beyond Kr have scalar-relativistic core potentials, and lighter ones no relativity.", "search": "The learned potential OrbMol-v2 searched each molecule's shapes, conformers and spins. It sought the path from random guesses with the bonds half made, and by drawing the free molecules together, and followed each saddle down on both sides. Isomers of one complex are taken to interconvert freely.", "structures": "The lowest few forms of each molecule and the lowest path's saddles were relaxed in ωB97X-D3(BJ), in def2-TZVP with def2-SVP on C and H. So were that path's intermediates, and the reactants' complex and the deepest one where the potential binds them by over 34 kJ/mol, in one whole spin. That functional also gave the harmonic vibrations (by finite differences), the dipoles, the Mayer bond orders and the Hirshfeld charges, whose free atoms are spherical, spin-restricted Hartree–Fock ones.", "energies": "Single points on those structures in def2-TZVPD, with no counterpoise correction. ωB97M-V is the main method, and each molecule has the spin that is lowest in it. Open shells are unrestricted, and so is a singlet saddle, pair's complex or molecule with a partly filled d shell, where ωB97X-D3(BJ) finds that lower. Those states were tested for stability only in that functional, from which the others start. The d⁰ molecules of Cr, Ru and Os were tested too, unless a doubt says otherwise, but are taken as open shells only where all four functionals prefer that by 8 kJ/mol or more, since exact exchange favours it. Other singlet molecules are restricted and untested. r²SCAN has no exact exchange, and usually puts barriers too low. Spin–orbit coupling is left out, but for the levels of free O, OH and halogen atoms, which are from separate first-order PBE0 runs in our DFT code.", "CCSD(T)": "On restricted Hartree–Fock orbitals with a frozen core, in def2-TZVPP, plus MP2's change on going to def2-QZVPP. It isn't extrapolated to a complete basis. Transition metals' outer s and p shells, and the d shells of Ga to Br and In to I, are correlated in these valence bases with no counterpoise correction, which overbinds their saddles and complexes (by up to 26 kJ/mol, or 39%, in a few tests in MP2).", "thermal_terms": "Ideal gases at 1 bar, of rigid rotors with unscaled harmonic vibrations, each in one conformer. The entropy of modes under about 100 cm⁻¹ is damped by Grimme's formula. All the methods share these terms.", "rates": "Transition-state theory from the free reactants over each saddle, with Eckart's tunnelling. That is in series with their meeting, as hard spheres 5 Å across, and with the products' parting, by detailed balance with such a meeting (or for a single product, with its falling apart at kT/h). They're forward rates, in the limit of high pressure, with any complex in a steady state. An error of 10 kJ/mol changes one eightfold at 300 °C. The shared entropies' error can be tenfold too, and isn't in the spread."}, "known_errors": ["Against measurements on small molecules, ωB97M-V missed three of our five marks. Its reaction enthalpies are off by 7 kJ/mol on average (8%) in 27 cases with no transition metal, which passed, and by 20 (24%) in 14 with one, which missed. Its 16 rates of abstraction are off threefold on average, which passed. Its 12 other rates are off twentyfold, and their changes between like cases by 106%, which missed. The worst are its only two of transition metals: Ti(NMe2)4 with NH3 is ten million times too slow, for no known reason, and Fe(CO)4 with H2, which changes spin, 20,000 times too fast. Its 20 activation energies are off by 7 kJ/mol (42%), which missed. In that order CCSD(T), which lacks that Ti case, is off by 6%, 16%, elevenfold, eightfold and 21%. Four more cases have no calculated rate. Nearly all the rates are of silanes and germanes, and none is of Mo, W, Ru, Rh or Ir, nor of an exchange between centres, a silylation, an addition to an oxo or a transfer of O.", "In 47 random cases with a rate, most of them small, a separate search from other random starts gave one over ten times higher in 1 (2%), by 300,000 times, and over ten times lower in 2.", "DFT refines only the potential's lowest saddle for a stage, unless that fails. "], "molecules": {"Al(CH3CH(CH3)O)(CH3)2": {"spin": "singlet", "reacting_bonds": ["Al–O 1.70 Å, order 1.14"], "charges_e": ["Al +0.61"], "dipole_D": 0.99, "symmetry_number": 1}, "HCOOH": {"spin": "singlet", "reacting_bonds": ["H–O 0.97 Å, order 0.95"], "dipole_D": 1.52, "symmetry_number": 1}, "Al(HCOO)(CH3)2": {"spin": "singlet", "reacting_bonds": ["Al–O 1.94 Å, order 0.58; summed over that group's 2 donor atoms, 1.17"], "charges_e": ["Al +0.56"], "dipole_D": 1.08, "symmetry_number": 2}, "CH3CH(CH3)OH": {"spin": "singlet", "reacting_bonds": ["H–O 0.96 Å, order 0.98"], "dipole_D": 1.7, "symmetry_number": 1}}, "reaction_enthalpy_at_298_K_kJ_mol": {"ωB97M-V": -66.9, "PW6B95-D3(BJ)": -68.5, "PBE0-D3(BJ)": -66.6, "r²SCAN-D4": -68.6, "CCSD(T)": -67.8, "range": "2.0 kJ/mol, 3% of their mean size", "signs": "agree"}, "of_which_zero_point_kJ_mol": 1.8, "reaction_entropy_at_298_K_J_mol_K": -21.3, "ωB97M-V_reaction_free_energy_at_1_bar_kJ_mol": {"100 °C": -59.8, "200 °C": -59.1, "300 °C": -58.7, "400 °C": -58.4}, "paths": [{"whole_spin": "singlet", "tries": 80, "path": "The lowest found. A lower one may exist.", "stages": [{"no_barrier": "On the potential the free reactants can fall together into the products' complex with no barrier. ωB97X-D3(BJ) single points at 22 places on that approach, from +4 to -166 kJ/mol over those molecules in their lowest spins, show none over 4 kJ/mol, though one between two of them wouldn't show, and that functional and basis tend to bind more than ωB97M-V does."}], "lowest_complexes_found": [{"what": "the products' complex", "enthalpy_over_the_free_reactants_at_298_K_kJ_mol": {"ωB97M-V": -154.7, "PW6B95-D3(BJ)": -152.0, "PBE0-D3(BJ)": -157.2, "r²SCAN-D4": -161.2, "range": "9.2 kJ/mol, 6% of their mean size", "signs": "agree"}, "entropy_at_298_K_J_mol_K": -195.2, "parting": ["Al–O 1.91 Å, order 0.59", "H–O 2.46 Å, order 0.00"], "forming": ["Al–O 1.84 Å, order 0.71; summed over that group's 2 donor atoms, 0.74", "H–O 1.02 Å, order 0.77"], "charge_on_the_first_reactants_atoms_e": 0.11}, {"what": "the reactants' complex", "enthalpy_over_the_free_reactants_at_298_K_kJ_mol": {"signs": "agree"}, "entropy_at_298_K_J_mol_K": -169.8, "parting": ["Al–O 1.75 Å, order 0.96", "H–O 0.99 Å, order 0.88"], "forming": ["Al–O 2.08 Å, order 0.35", "H–O 2.06 Å, order 0.04"], "charge_on_the_first_reactants_atoms_e": -0.2}]}], "rates": {"no_saddle": "The methods enter only by the reaction's free energy, so their agreement says nothing of the rate's error.", "°C": [100, 200, 300, 400], "log10_rate_constant_cm3_per_molecule_and_s": {"hard spheres": [-9.4, -9.4, -9.3, -9.3]}, "ωB97M-V_log10_chance_per_collision": [0.0, 0.0, 0.0, 0.0], "ωB97M-V_limited_at_300_°C_by": "the reactants' meeting, so this is only a ceiling, and the need to line up can make the real rate far lower"}, "run_times": ["search over shapes, conformers and spins, with the learned potential OrbMol-v2, 4 runs (5 to 20 atoms): 19 to 70 s each on 4 vCPUs (AMD EPYC).", "ωB97X-D3(BJ) relaxations and vibrations, and single points in four functionals, in PySCF, 2 runs (13 to 20 atoms): 246 to 726 s each on 8 vCPUs (AMD EPYC).", "ωB97X-D3(BJ) relaxations and vibrations, and single points in four functionals, in PySCF, 2 runs (5 to 12 atoms): 63 to 201 s each on 4 vCPUs (AMD EPYC).", "search for a reaction's path, with the learned potential OrbMol-v2 (25 atoms): 1,179 s on 16 vCPUs (AMD EPYC).", "ωB97X-D3(BJ) single points along a path, in PySCF (25 atoms): 799 s on 8 vCPUs (AMD EPYC).", "ωB97X-D3(BJ) relaxation of a complex, its vibrations, and single points in four functionals, in PySCF, 2 runs (25 atoms): 2,357 to 2,489 s each on 8 vCPUs (AMD EPYC).", "CCSD(T) in a triple-zeta basis, and MP2 in that and a quadruple-zeta one, in PySCF, 2 runs (13 to 20 atoms): 464 to 2,099 s each on 16 vCPUs (Intel Xeon).", "CCSD(T) in a triple-zeta basis, and MP2 in that and a quadruple-zeta one, in PySCF (5 atoms): 26 s on 4 vCPUs (AMD EPYC).", "CCSD(T) in a triple-zeta basis, and MP2 in that and a quadruple-zeta one, in PySCF (12 atoms): 253 s on 8 vCPUs (Intel Xeon)."]}